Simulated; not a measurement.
{"reaction": "Ta(N(CH3)2)5 + SiH4 → Ta(N(CH3)2)4(SiH3) + HN(CH3)2", "what": "Silylation in the gas: the SiH3 of SiH4 takes the place of N(CH3)2 on Ta, and that leaves with its H.", "about": "One reaction of two uncharged molecules in the gas. The first is a precursor for atomic layer or chemical vapour deposition, a fragment of one or the product of its earlier exchanges, and the other a co-reactant, etchant, by-product or radical that it may meet. Such reactions run where doses overlap, and are only analogues of those on a surface. The reaction was listed by rule, so the same pair may react faster in another way, and its molecules may never have been made. Each is taken as a monomer, though some, such as BH3 and many of Al's, dimerise. Formulas show which atoms are joined, and no multiple bonds.", "method": {"program": "PySCF 2.15.1, in Gaussian basis sets with density fitting. Elements beyond Kr have scalar-relativistic core potentials, and lighter ones no relativity.", "search": "The learned potential OrbMol-v2 searched each molecule's shapes, conformers and spins. It sought the path from random guesses with the bonds half made, and by drawing the free molecules together, and followed each saddle down on both sides. Isomers of one complex are taken to interconvert freely.", "structures": "The lowest few forms of each molecule and the lowest path's saddles were relaxed in ωB97X-D3(BJ), in def2-TZVP with def2-SVP on C and H. So were that path's intermediates, and the reactants' complex and the deepest one where the potential binds them by over 34 kJ/mol, in one whole spin. That functional also gave the harmonic vibrations (by finite differences), the dipoles, the Mayer bond orders and the Hirshfeld charges, whose free atoms are spherical, spin-restricted Hartree–Fock ones.", "energies": "Single points on those structures in def2-TZVPD, with no counterpoise correction. ωB97M-V is the main method, and each molecule has the spin that is lowest in it. Open shells are unrestricted, and so is a singlet saddle, pair's complex or molecule with a partly filled d shell, where ωB97X-D3(BJ) finds that lower. Those states were tested for stability only in that functional, from which the others start. The d⁰ molecules of Cr, Ru and Os were tested too, unless a doubt says otherwise, but are taken as open shells only where all four functionals prefer that by 8 kJ/mol or more, since exact exchange favours it. Other singlet molecules are restricted and untested. r²SCAN has no exact exchange, and usually puts barriers too low. Spin–orbit coupling is left out, but for the levels of free O, OH and halogen atoms, which are from separate first-order PBE0 runs in our DFT code.", "thermal_terms": "Ideal gases at 1 bar, of rigid rotors with unscaled harmonic vibrations, each in one conformer. The entropy of modes under about 100 cm⁻¹ is damped by Grimme's formula. All the methods share these terms.", "rates": "Transition-state theory from the free reactants over each saddle, with Eckart's tunnelling. That is in series with their meeting, as hard spheres 5 Å across, and with the products' parting, by detailed balance with such a meeting (or for a single product, with its falling apart at kT/h). They're forward rates, in the limit of high pressure, with any complex in a steady state. An error of 10 kJ/mol changes one eightfold at 300 °C. The shared entropies' error can be tenfold too, and isn't in the spread."}, "known_errors": ["Against measurements on small molecules, ωB97M-V missed three of our five marks. Its reaction enthalpies are off by 7 kJ/mol on average (8%) in 27 cases with no transition metal, which passed, and by 20 (24%) in 14 with one, which missed. Its 16 rates of abstraction are off threefold on average, which passed. Its 12 other rates are off twentyfold, and their changes between like cases by 106%, which missed. The worst are its only two of transition metals: Ti(NMe2)4 with NH3 is ten million times too slow, for no known reason, and Fe(CO)4 with H2, which changes spin, 20,000 times too fast. Its 20 activation energies are off by 7 kJ/mol (42%), which missed. In that order CCSD(T), which lacks that Ti case, is off by 6%, 16%, elevenfold, eightfold and 21%. Four more cases have no calculated rate. Nearly all the rates are of silanes and germanes, and none is of Mo, W, Ru, Rh or Ir, nor of an exchange between centres, a silylation, an addition to an oxo or a transfer of O.", "In 47 random cases with a rate, most of them small, a separate search from other random starts gave one over ten times higher in 1 (2%), by 300,000 times, and over ten times lower in 2.", "DFT refines only the potential's lowest saddle for a stage, unless that fails. "], "molecules": {"Ta(N(CH3)2)5": {"spin": "singlet", "reacting_bonds": ["Ta–N 2.02 Å, order 1.10"], "charges_e": ["Ta +0.73"], "dipole_D": 0.64, "symmetry_number": 2}, "SiH4": {"spin": "singlet", "reacting_bonds": ["H–Si 1.48 Å, order 0.96"], "dipole_D": 0.0, "symmetry_number": 12}, "Ta(N(CH3)2)4(SiH3)": {"spin": "singlet", "reacting_bonds": ["Ta–Si 2.64 Å, order 0.95"], "charges_e": ["Ta +0.61"], "dipole_D": 3.76, "symmetry_number": 1}, "HN(CH3)2": {"spin": "singlet", "reacting_bonds": ["H–N 1.01 Å, order 0.98"], "dipole_D": 1.07, "symmetry_number": 1}}, "reaction_enthalpy_at_298_K_kJ_mol": {"ωB97M-V": 66.7, "PW6B95-D3(BJ)": 61.8, "PBE0-D3(BJ)": 50.6, "r²SCAN-D4": 65.1, "range": "16.1 kJ/mol, 26% of their mean size", "signs": "agree"}, "of_which_zero_point_kJ_mol": 10.2, "reaction_entropy_at_298_K_J_mol_K": 46.0, "ωB97M-V_reaction_free_energy_at_1_bar_kJ_mol": {"100 °C": 49.6, "200 °C": 45.3, "300 °C": 40.9, "400 °C": 36.7}, "paths": [{"whole_spin": "singlet", "tries": 224, "path": "The lowest found. A lower one may exist.", "stages": [{"saddle_between": "the reactants' complex and the products' complex, by descents on the potential, whose saddle is like this one", "imaginary_mode_cm-1": "1380i", "enthalpy_over_the_free_reactants_at_298_K_kJ_mol": {"ωB97M-V": 125.3, "PW6B95-D3(BJ)": 113.8, "PBE0-D3(BJ)": 105.0, "r²SCAN-D4": 107.6, "range": "20.3 kJ/mol, 18% of their mean size", "signs": "agree"}, "of_which_zero_point_kJ_mol": 4.9, "entropy_at_298_K_J_mol_K": -153.5, "parting": ["Ta–N 2.21 Å, order 0.53", "H–Si 1.81 Å, order 0.48"], "forming": ["Ta–Si 3.03 Å, order 0.42", "H–N 1.40 Å, order 0.29"], "other_bonds_between_the_two": ["Ta–H 2.06 Å, order 0.21"], "charge_on_the_first_reactants_atoms_e": 0.12, "structure_Å": "Ta 0.00 0.00 0.00; C -2.07 -2.26 1.01; H -3.18 -2.18 1.07; H -1.80 -2.57 -0.01; H -1.77 -3.07 1.70; N -1.41 -1.01 1.36; C -1.70 -0.65 2.74; H -1.11 -1.25 3.46; H -1.47 0.41 2.91; H -2.77 -0.81 2.98; C 0.38 1.71 -2.58; H 1.12 1.47 -3.36; H 0.21 2.81 -2.62; H -0.57 1.21 -2.82; N 0.85 1.32 -1.26; C 2.03 2.10 -0.91; H 2.82 1.96 -1.66; H 1.80 3.19 -0.88; H 2.42 1.80 0.07; C 1.20 0.63 2.72; H 0.69 0.90 3.66; H 2.24 1.02 2.79; H 1.26 -0.46 2.67; N 0.52 1.19 1.56; C 0.33 2.61 1.71; H -0.07 3.06 0.79; H 1.29 3.12 1.94; H -0.37 2.86 2.54; C 2.72 -1.30 -0.63; H 3.60 -1.24 0.04; H 2.85 -2.22 -1.24; H 2.75 -0.44 -1.31; N 1.48 -1.34 0.12; C 1.43 -2.50 0.98; H 0.52 -2.49 1.59; H 1.43 -3.44 0.39; H 2.30 -2.53 1.66; C -0.28 -1.44 -2.58; H -0.50 -1.02 -3.58; H -0.50 -2.53 -2.63; H 0.80 -1.32 -2.41; N -1.07 -0.80 -1.54; C -2.47 -0.82 -1.92; H -2.77 -1.83 -2.26; H -3.12 -0.54 -1.09; H -2.68 -0.13 -2.76; Si -2.48 1.73 0.14; H -3.91 1.38 -0.13; H -2.54 2.70 1.27; H -1.93 0.11 0.72; H -2.04 2.51 -1.06"}], "lowest_complexes_found": [{"what": "the products' complex", "enthalpy_over_the_free_reactants_at_298_K_kJ_mol": {"ωB97M-V": 16.2, "PW6B95-D3(BJ)": 11.6, "PBE0-D3(BJ)": 13.0, "r²SCAN-D4": 27.4, "range": "15.8 kJ/mol, 93% of their mean size", "signs": "agree"}, "entropy_at_298_K_J_mol_K": -157.4, "parting": ["Ta–N 2.47 Å, order 0.34", "H–Si 4.18 Å, order 0.00"], "forming": ["Ta–Si 2.70 Å, order 0.90", "H–N 1.02 Å, order 0.91"], "charge_on_the_first_reactants_atoms_e": 0.14}]}], "rates": {"°C": [100, 200, 300, 400], "log10_rate_constant_cm3_per_molecule_and_s": {"ωB97M-V": [-31.4, -27.7, -25.2, -23.5], "PW6B95-D3(BJ)": [-29.8, -26.4, -24.2, -22.6], "PBE0-D3(BJ)": [-28.5, -25.5, -23.4, -21.9], "r²SCAN-D4": [-28.9, -25.8, -23.6, -22.1], "range": [2.9, 2.2, 1.8, 1.6]}, "ωB97M-V_log10_chance_per_collision": [-22.0, -18.4, -15.9, -14.2], "ωB97M-V_limited_at_300_°C_by": "a saddle", "ωB97M-V_tunnelling_factor_at_the_highest_saddle": [4.2, 2.3, 1.7, 1.5]}, "run_times": ["search over shapes, conformers and spins, with the learned potential OrbMol-v2, 2 runs (41 to 46 atoms): 198 to 223 s each on 16 vCPUs (AMD EPYC, Intel Xeon).", "ωB97X-D3(BJ) relaxations and vibrations, and single points in four functionals, in PySCF, 2 runs (41 to 46 atoms): 7,591 to 8,512 s each on 32 vCPUs (AMD EPYC).", "search over shapes, conformers and spins, with the learned potential OrbMol-v2, 2 runs (5 to 10 atoms): 13 to 25 s each on 4 vCPUs (AMD EPYC, Intel Xeon).", "ωB97X-D3(BJ) relaxations and vibrations, and single points in four functionals, in PySCF, 2 runs (5 to 10 atoms): 24 to 95 s each on 4 vCPUs (AMD EPYC).", "search for a reaction's path, with the learned potential OrbMol-v2 (51 atoms): 5,705 s on 16 vCPUs (AMD EPYC).", "ωB97X-D3(BJ) saddle search and vibrations, and single points in four functionals, in PySCF (51 atoms): 16,744 s on 32 vCPUs (AMD EPYC).", "ωB97X-D3(BJ) relaxation of a complex, its vibrations, and single points in four functionals, in PySCF (51 atoms): 10,871 s on 32 vCPUs (AMD EPYC).", "search for a reaction's path, with the learned potential OrbMol-v2 (51 atoms): 3,135 s on 32 vCPUs (AMD EPYC)."]}